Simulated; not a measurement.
{"property": "the binding of an adsorbed atom to a step, and its effect on the step's energy", "crystal": "fcc Al", "terrace": "(111)", "step": "the B step (close-packed, with a triangular microfacet)", "guest": "O", "series": ["Adsorbed atoms at the B step (close-packed, with a triangular microfacet) on Al(111), by the guest", "O adsorbed at steps, by the surface and its step"], "method": "Plane-wave PAW DFT in VASP 6.6.1, in r²SCAN+rVV10, PBEsol and RPBE, with the datasets O and Al (made for PBE), a cutoff of 400 eV and 0.3 eV of first-order Methfessel–Paxton smearing, from which the energies are extrapolated to none. In rVV10, b is 11.95. PBEsol relaxed the atoms, keeping their symmetry, until no force passed 0.019 eV/Å, with rough real-space projectors and 8 k-points in the whole zone. Each method's energy is a single point on that structure, stretched to the method's own bulk lattice, on 48 k-points in PBEsol and as dense a mesh in the others. The runs have no spin. There is no spin–orbit, zero-point or thermal term. No reconstruction was tried, though some real faces and edges have one. The slab is a (332) vicinal face of 81 atoms, about 5 layers thick with its lowest 39 atoms held, whose terraces are 13.1 Å wide. It has one guest in each 8.5 Å along the steps. The k-mesh is about 1.7 times as dense each way as our usual one. All sites share that cell and k-mesh, and the single points have a dipole correction. RPBE's lattice gives it another mesh, of 42 points, so part of its difference from PBEsol may come from that.", "definitions": "The guest was relaxed from 4 hollow, bridge and top sites in the terrace's middle, and from 7 at the step: the hollows beside its edge or its foot, which is the lower terrace's first bare row, and the edge's bridges and tops. Of those starts, 3 were stopped after at most 15 steps, while still moving and over 0.5 eV above the lowest at the same place. Starts that ended alike are listed once, and one that slid to a repeat of a terrace's site nearer to a step is left out, though it can lie lower. Up to three sites at each place, within 0.15 eV of its lowest, then had each method's single point. No vibrations were calculated, so some sites may be saddles. Sites under the surface, at kinks or in place of a host's atom weren't tried, and may lie lower. The binding is the lowest energy in the terrace's middle less the lowest at the step, so a positive one means that the guest gathers at steps. The ratio of occupancies is the Boltzmann factor of that alone, for dilute guests in equilibrium. The change in the step's energy is for moving one guest from the terraces to each 8.5 Å of step. Distances are PBEsol's, with the edge and the terrace's plane taken at the unrelaxed sites, and neighbours' coordinates are along the step, across it towards the lower terrace, and up from the terrace. A change in the work function is from the clean slab's, is converged only to about 0.04 eV, and is left out where a run's density hadn't settled enough for that.", "known_errors": "This method missed our check against 30 observations of whether a guest gathers at steps, which asked it to beat always guessing steps. The sign of r²SCAN+rVV10's binding was right in 27 of the 29 that it was run on, and PBEsol's and RPBE's in 28 of 30, exactly as many as by that guess. Every wrong sign was that of a binding within about 0.06 eV of zero, and r²SCAN+rVV10's for Fe in Pt compared unlike magnetic states. The test is weak: only two of the observed guests stay on terraces, several were seen as rows and not as single atoms, and it doesn't test the binding's size. Those counts are for our usual k-mesh. On a denser one, r²SCAN+rVV10's binding of S on Cu(100) goes from just under zero to 0.02 eV, which makes that sign wrong too. The cell's size is the largest numerical error that we found. In PBEsol tests of guests on Cu, Mo and Ru, terraces about 1.5 times as wide moved the binding by 0.01 to 0.12 eV, which is 5 to 40% of those over 0.1 eV. From five to seven layers, that of Cu in Mo ranged from 0.30 to 0.35 eV. From five to eight, that of In in Cu fell from 0.13 to 0.09 eV, though on a denser k-mesh only from 0.11 to 0.10. Denser meshes moved four guests' bindings by at most 0.02 eV (17%), but that of S on a thinner slab of Cu(100) from 0.03 to 0.06 eV. For 40 guests on Cu and Ag that we chose for their sensitivity to the mesh, one 1.4 times as dense each way as our usual one moved the bindings by a median of 0.03 eV and by at most 0.05 eV, and those over 0.1 eV by 4 to 30%. On Al, a mesh 1.7 times as dense each way as our usual one moved them by up to 0.05 eV, which took that of Ag from 0.25 to 0.20 eV (20%). Relaxing in each method moved those of In and O on Cu, which have no spin, by under 0.01 eV (5%). In r²SCAN+rVV10 it lowered that of Mo in Cu, whose moment differs between methods, by 0.03 eV (19%). Randomly moved starts found no lower site in four cases.", "binding_to_the_step_eV": {"r²SCAN+rVV10": -0.1, "PBEsol": -0.06, "RPBE": -0.04}, "agreement": "Its sign is too close to tell in at least one method, which is within 0.05 eV of zero.", "lowest_at_the_step": {"r²SCAN+rVV10": "site 3", "PBEsol": "site 3", "RPBE": "site 3, or site 5, within 0.05 eV"}, "check_of_the_k_mesh": "On the relaxations' mesh, which is about 2.6 times as coarse each way, PBEsol's binding changes by +35 meV (62%), and its energies relative to the terrace by up to 127 meV.", "log10_of_the_ratio_of_the_best_step_site's_occupancy_to_the_best_terrace_site's": {"25 °C": {"r²SCAN+rVV10": -1.6, "PBEsol": -1.0, "RPBE": -0.7}, "200 °C": {"r²SCAN+rVV10": -1.0, "PBEsol": -0.6, "RPBE": -0.4}, "400 °C": {"r²SCAN+rVV10": -0.7, "PBEsol": -0.4, "RPBE": -0.3}}, "change_in_the_step's_energy_at_this_coverage_meV_per_ang": {"r²SCAN+rVV10": 12, "PBEsol": 7, "RPBE": 5}, "clean_step_energy_from_thicker_slabs_meV_per_ang": {"r²SCAN+rVV10": 96, "PBEsol": 90, "RPBE": 73}, "sites": [{"site": 1, "place": "on the terrace, in an fcc hollow", "nearest_atoms": "3 Al of the terrace at 1.85 Å", "above_the_terrace's_plane_ang": 0.84, "energy_relative_to_the_lowest_on_the_terrace_eV": {"r²SCAN+rVV10": 0.0, "PBEsol": 0.0, "RPBE": 0.0}, "neighbours_from_the_guest_ang": ["Al 0.00 -1.68 -0.78", "Al 1.46 0.82 -0.79", "Al -1.46 0.82 -0.79"]}, {"site": 2, "place": "on the terrace, in an hcp hollow", "nearest_atoms": "3 Al of the terrace at 1.85 to 1.86 Å", "above_the_terrace's_plane_ang": 0.8, "energy_above_this_place's_lowest_in_the_relaxations_eV": {"PBEsol": 0.3}}, {"site": 3, "place": "at the step, in an fcc hollow", "nearest_atoms": "2 Al of the edge at 1.85 Å and 1 Al of the terrace at 1.88 Å", "beyond_the_edge_ang": -0.84, "above_the_edge_ang": 0.76, "energy_relative_to_the_lowest_on_the_terrace_eV": {"r²SCAN+rVV10": 0.1, "PBEsol": 0.06, "RPBE": 0.04}, "change_in_the_work_function_eV": {"PBEsol": -0.04}, "neighbours_from_the_guest_ang": ["Al 1.51 0.62 -0.87", "Al -1.51 0.62 -0.87", "Al 0.00 -1.74 -0.71"]}, {"site": 4, "place": "at the step, in an fcc hollow", "nearest_atoms": "2 Al of the terrace at 1.83 Å and 1 Al of the foot at 1.87 Å", "beyond_the_edge_ang": 2.61, "above_the_edge_ang": -1.51, "energy_relative_to_the_lowest_on_the_terrace_eV": {"r²SCAN+rVV10": 0.2, "PBEsol": 0.18, "RPBE": 0.18}}, {"site": 5, "place": "at the step", "nearest_atoms": "2 Al of the edge at 1.83 Å and 1 Al of the foot at 1.91 Å", "beyond_the_edge_ang": 0.74, "above_the_edge_ang": -0.16, "energy_relative_to_the_lowest_on_the_terrace_eV": {"r²SCAN+rVV10": 0.16, "PBEsol": 0.11, "RPBE": 0.09}}, {"site": 6, "place": "at the step, in an hcp hollow", "nearest_atoms": "2 Al of the terrace at 1.84 Å and 1 Al of the edge at 1.87 Å", "beyond_the_edge_ang": -1.77, "above_the_edge_ang": 0.72, "energy_above_this_place's_lowest_in_the_relaxations_eV": {"PBEsol": 0.21}}, {"site": 7, "place": "at the step", "nearest_atoms": "2 Al of the edge at 1.75 Å", "beyond_the_edge_ang": 0.39, "above_the_edge_ang": 0.7, "energy_above_this_place's_lowest_in_the_relaxations_eV": {"PBEsol": 0.27}}], "clean_slab_in_PBEsol": {"work_function_eV": 4.13, "atom_of_the_terrace": {"neighbours_within_3.4_ang": 9}, "atom_of_the_foot": {"neighbours_within_3.4_ang": 11}, "atom_of_the_edge": {"neighbours_within_3.4_ang": 7}}, "bulk_lattices_ang": {"r²SCAN+rVV10": {"a": 3.982}, "PBEsol": {"a": 4.017}, "RPBE": {"a": 4.06}}, "run_times": ["r²SCAN+rVV10 fit of a bulk lattice, in VASP (1 atoms): 104 s on 16 vCPUs (AMD EPYC).", "PBEsol fit of a bulk lattice, in VASP (1 atoms): 15 s on 16 vCPUs (AMD EPYC).", "RPBE fit of a bulk lattice, in VASP (1 atoms): 18 s on 16 vCPUs (AMD EPYC).", "PBEsol relaxation of a slab, in VASP (27 atoms): 126 s on 16 vCPUs (AMD EPYC).", "PBEsol relaxation of a slab, in VASP, which ended unfinished, 11 runs (82 atoms): 508 to 959 s each on 32 vCPUs (AMD EPYC, Intel Xeon).", "PBEsol single point of a slab, in VASP, 6 runs (81 to 82 atoms): 497 to 940 s each on 32 vCPUs (AMD EPYC, Intel Xeon).", "PBEsol relaxation of a slab, in VASP, 8 runs (82 atoms): 351 to 773 s each on 32 vCPUs (AMD EPYC, Intel Xeon).", "r²SCAN+rVV10 single point of a slab, in VASP, 4 runs (82 atoms): 912 to 1,530 s each on 32 vCPUs (AMD EPYC, Intel Xeon).", "RPBE single point of a slab, in VASP, 4 runs (82 atoms): 481 to 1,031 s each on 32 vCPUs (AMD EPYC, Intel Xeon)."]}